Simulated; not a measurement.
{"formula": "Tl5At3Br2", "space_group": "C2/m", "property": "orbital make-up of the electronic states", "method": {"name": "r²SCAN+rVV10, with Löwdin's projections of the states", "program": "our DFT code", "known_error": "In our tests on 61 crystals, our DFT code and VASP agreed within 0.05 eV on a centre and 1 point on a share nine times in ten, but another choice of orbitals often changes a share by 10 to 60% of itself, and typically moves a centre by 0.1 eV, or by 0.3 for an early metal's d and 0.7 for a metal's p."}, "notes": ["Our DFT code projects the states on free atoms' orbitals, made orthogonal by Löwdin's method, and our own script averages over energy, so counts and shares are approximate.", "A shell's centre is the mean energy of the middle 80% of its filled states, over all its element's atoms, and its marks are the means around their 10% and 90% points. Its count includes its share of the bonds, so a formally empty shell has one too.", "Energies are from the valence-band top, and states are counted down to −17 eV. A shell may have gaps between its marks, so its centre is a mean and needn't be a level. Weight in a distant band can pull a mark far out, and the centre too.", "The shares of the highest filled and the lowest empty state are means over any states that are degenerate with them. Those within 0.3 eV can differ, since a flatter band nearby can outweigh that state.", "The rest of the states lies in shells that aren't named, such as most elements' outer s, or in no orbital, as between the atoms.", "These states are calculated without spin–orbit coupling, which would split At 6p, Br 4p and Tl 6p.", "The remaining notes are on the crystal's structure and ground state.", "Nearly all the compounds of At from which the hull is built are copies of like elements' compounds, so a missing competing phase is likelier than usual.", "Spin–orbit coupling, left out unless a result names it, is strong in At. In our r²SCAN tests it raised four astatides' formation energies by 0.2 eV per At atom, lowered KAtF₄'s by as much, and narrowed the astatides' gaps by up to 0.9 eV.", "Without spin–orbit coupling, the gap in r²SCAN+rVV10 of a halide of Tl or Pb is typically about 10% too narrow.", "With spin–orbit coupling a gap in r²SCAN+rVV10 is usually too narrow, so it needn't be nearer the real one than the gap without."], "structure": {"cell": {"a": 16.176, "b": 4.91, "c": 11.566, "beta": 118.69}, "sites": [["Tl", "2a", 0, 0, 0], ["Tl", "4i", 0.193, 0, 0.8248], ["Tl", "4i", 0.4052, 0, 0.6198], ["At", "2c", 0, 0, 0.5], ["At", "4i", 0.2146, 0, 0.2981], ["Br", "4i", 0.4055, 0, 0.09]], "relaxed_in": "r²SCAN+rVV10", "starting_structure": "a guess, made by putting other elements into another crystal's structure, with its cell estimated from like compounds, by learned potentials and a fit to DFT's volumes"}, "values": {"filled_shells": {"Tl 6s": {"electrons_per_atom": 2.0, "centre_eV": -4.35, "lower_mark_eV": -5.4, "upper_mark_eV": -0.7}, "Tl 6p": {"electrons_per_atom": 0.9, "centre_eV": null, "lower_mark_eV": null, "upper_mark_eV": -1.1}, "At 6p": {"electrons_per_atom": 5.1, "centre_eV": -1.52, "lower_mark_eV": -3.7, "upper_mark_eV": -0.6}, "Br 4p": {"electrons_per_atom": 5.4, "centre_eV": -2.29, "lower_mark_eV": -4.1, "upper_mark_eV": -1.1}}, "shares_within_0.3_eV_of_the_valence_band_top_percent": {"At 6p": 55, "Tl 6s": 28, "Br 4p": 11, "Tl 6p": 5, "the rest": 1}, "shares_within_0.3_eV_of_the_conduction_band_bottom_percent": {"Tl 6p": 82, "At 6p": 2, "Tl 6s": 1, "Br 4p": 1, "the rest": 14}, "shares_of_the_highest_filled_state_percent": {"At 6p": 49, "Tl 6s": 32, "Br 4p": 17, "Tl 6p": 1, "the rest": 1}, "shares_of_the_lowest_empty_state_percent": {"Tl 6p": 85, "the rest": 14}}, "ground_state": {"method": "r²SCAN+rVV10", "program": "our DFT code", "energy_above_hull_meV_per_atom": 28, "magnetic_order": "none"}, "notes_on_the_results": {"notes": ["Part of Tl 6p lies far down, among the s bands, which pull its lower mark down to −13.9 eV, and can pull its centre too, which comes out at −3.48 eV, so neither is given as a value."]}, "run_times": {"this_property": ["Our DFT code, r²SCAN+rVV10 single point with density of states (10 atoms, 6×6×6 k-mesh, 13×13×13 k-mesh for the density of states): 2.2 min on 16 vCPUs (Intel Xeon)."]}}